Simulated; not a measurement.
{"material": "Fd-3m TiW(110) [bcc (110)] on Cc Cu₂GeS₃(010)", "family": "metals on semiconductors and insulators", "design": {"substrate": "Cu2GeS3", "film": "TiW", "fit": 1}, "method": "One abrupt interface between two stoichiometric slabs in vacuum, at 0 K, with the film strained to the substrate. Indices are on the axes of each space group's standard setting. Each crystal was relaxed beforehand in r²SCAN+rVV10 in VASP. The learned potential PET-MAD ranked its faces and endings, and with D3 chose the arrangement, and but for magnetic metals and some other magnets set the film's thinning and inner displacements and each slab's far face, which DFT holds as they are. r²SCAN+rVV10 in our DFT code (PAW, 480 eV, dipole correction) relaxed up to 6 Å on each side of the interface, and the same atoms of each slab alone, for up to three pairs of endings. The values are those of the pair with the highest work of separation less the cost of its two cuts, which is the potential's less what the bare slabs gain in DFT. Band edges are those of the unstrained bulk crystals in HSE06, plus any spin–orbit shift from r²SCAN in VASP, lined up by the atoms' potentials in each slab's middle, and followed to the interface along any field there.", "check_against_measurements": {"summary": "The barriers were compared with published measurements on 249 pairs, whatever face was measured and with a pair's two barriers related by its measured gap, and were 0.45 eV off for electrons and 0.53 for holes (root mean square), with the largest misses on wide gaps. Their differences between two substrates under one metal beat predicting none, though for electrons only narrowly without the gaps of over 5 eV, but those between two metals on one substrate didn't: they were 0.44 eV off against 0.38, though 70% of those measured at 0.2 eV or more had the right sign. The works were compared with those of 62 pairs, mostly from liquid drops on ceramics or glass and then raised by 28% (the median by which the solid metals' calculated surface energies exceed their liquids' measured surface tensions), and were 0.76 J/m² too high on average, most of all on nitrides, SiC and diamond, and their differences were worse than predicting none (1.04 against 0.54 J/m²). The dipole is unchecked. Where two metals' barriers were calculated to differ by 0.65 eV or more, the measured difference was typically a third of that, so a ranking of metals is the calculation's, and may not hold in real contacts. The 25 electron barriers that were calculated at 0.6 eV or less, with 1.5 eV or more for holes, were 0.5 eV too low on average. About a fifth of the library was added after this comparison: most of its magnets, ordered alloys and semimetals, every crystal of over 24 atoms, and those with Pr, Nd or a noble gas. Eleven electron barriers with those metals, seven of them Cr's, were then 0.77 eV off, or 0.43 without Cr on BN, which was 2.2 eV too low. Three more were stopped unfinished.", "properties": {"electron barrier": {"bar": "missed, with an error in a change of substrate of 0.63 eV, against a bar of 0.40 and 1.31 for predicting no change", "least_change_taken_as_resolved": "0.65 eV"}, "hole barrier": {"bar": "missed, with an error in a change of substrate of 0.80 eV, against a bar of 0.40 and 1.71 for predicting no change", "least_change_taken_as_resolved": "0.8 eV"}}, "failed": {"a barrier's change between two metals on one substrate": "an error of 0.44 eV, against a bar of 0.40 and 0.38 for predicting no change", "work of separation": "an error in a change of 1.04 J/m², against a bar of 0.45 and 0.54 for predicting no change"}}, "known_limit": "Against measurements of liquid metals on crystals with a gap, this method's works of separation did worse than predicting no change. They are those of ideal, clean faces, and can be many times the measured ones, above all on diamond, SiC and nitrides. Our DFT code often warns that a k-mesh, which is shifted off Γ, lacks the crystal's symmetry. For 107 bulk crystals with that warning, the HSE06 gaps were within 0.1 eV of VASP's. Its effect on the slabs is untested.", "warnings": ["TiW is a small ordered cell, which stands for a crystal whose mixed atoms are usually disordered.", "Nothing tests how far the two crystals would react in time, or whether this interface could be grown. Other faces, endings or oxygen contents can give very different values."], "caution": "Some of these results are doubtful; see the notes after them.", "substrate": {"formula": "Cu2GeS3", "space_group": "Cc", "lattice_lengths_A": [6.401, 11.17, 6.419], "face": "(010)", "cells_in_the_ending": 1, "outer_planes_before_relaxing": "CuGeS₂, Cu₂S₂ at 1.9 Å", "on_the_relaxed_bare_face": "each element's outermost atom lies at a depth of 0.0 Å for S, 0.7 Å for Ge and 0.8 Å for Cu", "hse06_gap_eV": 1.23, "r2scan_rvv10_gap_without_spin_orbit_coupling_eV": 0.46, "spin_orbit_coupling_included": true, "bare_ionisation_energy_eV": 5.76, "bare_electron_affinity_eV": 4.53}, "film": {"formula": "TiW", "space_group": "Fd-3m", "lattice_lengths_A": [6.341, 6.341, 6.341], "face": "(110)", "cells_in_the_ending": 1, "outer_planes_before_relaxing": "Ti₂W₂, Ti₂W₂ at 2.2 Å", "on_the_relaxed_bare_face": "each element's outermost atom lies at a depth of 0.0 Å for Ti and 0.3 Å for W", "note": "The lattice lengths are the unstrained crystal's, and the bare levels the strained film's.", "bare_work_function_eV": 4.78}, "fit": "3 cells of TiW(110) on 2 of Cu₂GeS₃(010), with [1-1-2] along [101], in 77.7 Å² and 168 atoms; the film is strained by −4.2% and −5.0% in the plane and +5.0% along its normal", "values": {"electron_barrier_eV": 0.24, "hole_barrier_eV": 0.99, "work_of_separation_J_per_m2": 2.97, "shortest_distance_across_A": 2.37, "interface_dipole_eV": 0.0}, "standard_errors": {}, "definitions": {"electron_barrier_eV": "The substrate's conduction edge less the Fermi level.", "hole_barrier_eV": "The Fermi level less the substrate's valence edge.", "work_of_separation_J_per_m2": "The energy to part the interface into two relaxed slabs, with the film still strained.", "shortest_distance_across_A": "The shortest distance between an atom of the substrate and one of the film.", "interface_dipole_eV": "How far joining raises the film's levels against the substrate's, from where a common vacuum level puts them."}, "search": ["the learned potential PET-MAD, with D3's dispersion, relaxed 32 placings, and has a work of separation of 3.29 J/m² for this one", "Cu₂GeS₃ ends, before relaxing and in one cell of its face, in CuGeS₂, Cu₂S₂ at 1.9 Å", "TiW ends, before relaxing and in one cell of its face, in Ti₂W₂, Ti₂W₂ at 2.2 Å", "TiW's indices are on its ordered cell's axes, and its (110) is the (110) face of its parent bcc"], "other_endings": [], "bonding": "shortest distance across 2.37 Å (Ti–S, the film's atom first); contacts within 1.17 times their covalent radii and 0.7 Å of both atoms' shortest: Ti–S 7.7 per nm² at 2.37–2.50 Å, W–S 7.7 per nm² at 2.41–2.61 Å, Ti–Ge 2.6 per nm² at 2.50–2.69 Å, W–Ge 7.7 per nm² at 2.50–2.99 Å, Ti–Cu 5.2 per nm² at 2.54–2.87 Å, W–Cu 2.6 per nm² at 2.63–2.68 Å", "structure": {"cell_A": [[-4.305, 6.067, 0.0], [-8.496, -6.067, 0.0], [0.0, 0.0, 48.0]], "symbols": "S S Cu Ge S Cu Cu S Ge Cu S S S S Cu Ge S Cu Cu S Ge Cu S S S S Cu Ge S Cu Cu S Ge Cu S S S S Cu Ge S Cu Cu S Ge Cu S S S S Cu Ge S Cu Cu S Ge Cu S S S S Cu Ge S Cu Cu S Ge Cu S S S S Cu Ge S Cu Cu S Ge Cu S S S S Cu Ge S Cu Cu S Ge Cu S S Ti Ti W W Ti Ti W W Ti Ti W W Ti Ti W W Ti Ti W W Ti Ti W W Ti Ti W W Ti Ti W W Ti Ti W W Ti Ti W W Ti Ti W W Ti Ti W W Ti Ti W W Ti Ti W W Ti Ti W W Ti Ti W W Ti Ti W W Ti Ti W W", "substrate_atoms": 96, "positions_from_the_learned_potential_A": [[-10.55, -0.78, 6.76], [-8.42, -3.73, 6.85], [-12.37, 0.24, 7.54], [-10.28, -2.81, 7.44], [-3.15, 2.24, 8.81], [-9.63, -0.06, 8.75], [-5.32, 2.99, 8.83], [-7.44, -0.78, 8.9], [-4.22, 5.94, 10.68], [-10.64, -3.03, 10.71], [-10.6, -0.74, 10.71], [-8.49, -3.85, 10.72], [-7.45, -0.81, 12.58], [-3.15, 2.28, 12.6], [-9.6, -0.0, 12.6], [-5.26, 2.92, 12.63], [-8.47, -3.8, 14.42], [-12.77, -0.0, 14.42], [-10.62, -3.04, 14.47], [-10.63, -0.77, 14.48], [-9.51, -0.12, 16.26], [-5.35, 3.03, 16.29], [-7.4, -0.76, 16.3], [-3.2, 2.22, 16.32], [-10.65, -0.81, 18.16], [-8.45, -3.79, 18.18], [-4.3, 6.07, 18.19], [-10.56, -3.15, 18.22], [-3.18, 2.26, 20.0], [-9.57, -0.0, 20.01], [-5.32, 3.03, 20.05], [-7.43, -0.77, 20.06], [-12.71, -0.12, 21.85], [-2.15, 3.03, 21.87], [-10.6, -0.76, 21.88], [-8.5, -3.84, 21.9], [-7.48, -0.84, 23.73], [-3.17, 2.26, 23.75], [-9.57, 0.05, 23.74], [-5.26, 2.95, 23.78], [-8.35, -3.85, 25.62], [-4.36, 5.96, 25.65], [-10.47, -3.06, 25.47], [-10.7, -0.81, 25.5], [-10.33, -0.78, 27.64], [-5.7, 2.17, 27.44], [-6.81, -0.66, 27.58], [-2.3, 2.12, 27.64], [-4.15, -0.78, 6.76], [-6.32, 2.34, 6.85], [-5.97, 0.24, 7.54], [-8.18, 3.26, 7.44], [-9.55, 2.24, 8.81], [-3.23, -0.06, 8.75], [-7.41, -3.08, 8.83], [-5.34, 5.29, 8.9], [-6.32, -0.13, 10.68], [-4.24, -3.03, 10.71], [-4.2, -0.74, 10.71], [-6.39, 2.22, 10.72], [-5.35, 5.26, 12.58], [-9.55, 2.28, 12.6], [-3.2, -0.0, 12.6], [-7.36, -3.15, 12.63], [-6.38, 2.26, 14.42], [-6.37, -0.0, 14.42], [-8.52, 3.03, 14.47], [-4.22, -0.77, 14.48], [-3.11, -0.12, 16.26], [-7.45, -3.03, 16.29], [-5.3, 5.31, 16.3], [-9.6, 2.22, 16.32], [-4.25, -0.81, 18.16], [-6.35, 2.28, 18.18], [-6.4, -0.0, 18.19], [-8.46, 2.92, 18.22], [-9.58, 2.26, 20.0], [-3.17, -0.0, 20.01], [-7.42, -3.04, 20.05], [-5.33, 5.3, 20.06], [-6.31, -0.12, 21.85], [-8.55, 3.03, 21.87], [-4.2, -0.76, 21.88], [-6.4, 2.22, 21.9], [-5.39, 5.28, 23.74], [-9.52, 2.31, 23.8], [-3.23, 0.02, 23.76], [-7.32, -3.16, 23.78], [-6.52, 2.22, 25.44], [-6.19, -0.03, 25.37], [-4.35, -3.05, 25.8], [-4.08, -0.8, 25.66], [-4.02, 0.23, 27.64], [-8.39, -2.37, 27.34], [-5.19, 5.15, 27.64], [-5.45, -3.85, 27.65], [-3.85, 0.68, 41.24], [-5.97, -0.86, 41.24], [-5.95, -3.89, 41.04], [-3.82, -2.36, 41.04], [-5.96, -2.36, 38.84], [-8.12, 2.18, 38.83], [-3.84, -0.84, 38.88], [-5.98, 0.66, 38.88], [-3.84, 0.66, 36.53], [-5.97, -0.83, 36.53], [-5.95, -3.89, 36.53], [-3.83, -2.36, 36.53], [-5.97, -2.38, 34.19], [-8.12, 2.2, 34.18], [-3.84, -0.85, 34.21], [-5.98, 0.67, 34.19], [-3.85, 0.67, 31.87], [-6.0, -0.85, 31.84], [-5.97, -3.85, 31.84], [-3.82, -2.4, 31.93], [-5.99, -2.27, 29.33], [-8.09, 2.28, 29.4], [-3.82, -0.92, 29.85], [-6.0, 0.68, 29.52], [-8.11, 0.68, 41.24], [-10.24, -0.86, 41.24], [-1.72, 2.18, 41.04], [-8.09, -2.36, 41.04], [-10.23, -2.36, 38.84], [-8.08, -3.89, 38.83], [-8.1, -0.84, 38.88], [-10.25, 0.66, 38.88], [-8.11, 0.66, 36.53], [-10.23, -0.83, 36.53], [-1.72, 2.18, 36.53], [-8.09, -2.36, 36.53], [-10.23, -2.38, 34.19], [-8.09, -3.86, 34.18], [-8.11, -0.86, 34.17], [-10.25, 0.68, 34.19], [-8.12, 0.68, 31.82], [-10.23, -0.85, 31.85], [-1.72, 2.16, 31.83], [-8.11, -2.37, 31.81], [-10.25, -2.48, 29.51], [-8.1, -3.91, 29.46], [-8.19, -0.86, 29.54], [-10.21, 0.76, 29.59], [-8.08, -5.39, 41.24], [-1.7, -0.86, 41.24], [-5.99, 2.18, 41.04], [-3.86, 3.7, 41.04], [-6.0, 3.71, 38.84], [-3.85, 2.18, 38.83], [-3.87, 5.23, 38.88], [-1.71, 0.66, 38.88], [-8.07, -5.41, 36.53], [-1.7, -0.83, 36.53], [-5.99, 2.18, 36.53], [-3.86, 3.71, 36.53], [-5.99, 3.69, 34.19], [-3.85, 2.19, 34.18], [-3.87, 5.21, 34.19], [-1.71, 0.68, 34.19], [-8.07, -5.38, 31.83], [-1.67, -0.86, 31.86], [-5.98, 2.18, 31.83], [-3.85, 3.7, 31.85], [-5.96, 3.73, 29.45], [-3.89, 2.19, 29.52], [-3.78, 5.22, 29.58], [-1.72, 0.59, 29.46]], "relaxed_positions_A": [[-10.55, -0.78, 6.76], [-8.42, -3.73, 6.85], [-12.37, 0.24, 7.54], [-10.28, -2.81, 7.44], [-3.15, 2.24, 8.81], [-9.63, -0.06, 8.75], [-5.32, 2.99, 8.83], [-7.44, -0.78, 8.9], [-4.22, 5.94, 10.68], [-10.64, -3.03, 10.71], [-10.6, -0.74, 10.71], [-8.49, -3.85, 10.72], [-7.45, -0.81, 12.58], [-3.15, 2.28, 12.6], [-9.6, -0.0, 12.6], [-5.26, 2.92, 12.63], [-8.47, -3.8, 14.42], [-12.77, -0.0, 14.42], [-10.62, -3.04, 14.47], [-10.63, -0.77, 14.48], [-9.51, -0.12, 16.26], [-5.35, 3.03, 16.29], [-7.4, -0.76, 16.3], [-3.2, 2.22, 16.32], [-10.65, -0.81, 18.16], [-8.45, -3.79, 18.18], [-4.3, 6.07, 18.19], [-10.56, -3.15, 18.22], [-3.18, 2.26, 20.0], [-9.57, -0.0, 20.01], [-5.32, 3.03, 20.05], [-7.43, -0.77, 20.06], [-12.71, -0.12, 21.85], [-2.15, 3.03, 21.87], [-10.6, -0.76, 21.88], [-8.5, -3.84, 21.9], [-7.48, -0.85, 23.73], [-3.17, 2.24, 23.74], [-9.57, 0.05, 23.75], [-5.27, 2.93, 23.79], [-8.39, -3.83, 25.63], [-4.38, 5.94, 25.66], [-10.49, -3.01, 25.43], [-10.71, -0.77, 25.53], [-10.34, -0.79, 27.7], [-5.63, 2.36, 27.45], [-6.79, -0.62, 27.58], [-2.22, 2.1, 27.67], [-4.15, -0.78, 6.76], [-6.32, 2.34, 6.85], [-5.97, 0.24, 7.54], [-8.18, 3.26, 7.44], [-9.55, 2.24, 8.81], [-3.23, -0.06, 8.75], [-7.41, -3.08, 8.83], [-5.34, 5.29, 8.9], [-6.32, -0.13, 10.68], [-4.24, -3.03, 10.71], [-4.2, -0.74, 10.71], [-6.39, 2.22, 10.72], [-5.35, 5.26, 12.58], [-9.55, 2.28, 12.6], [-3.2, -0.0, 12.6], [-7.36, -3.15, 12.63], [-6.38, 2.26, 14.42], [-6.37, -0.0, 14.42], [-8.52, 3.03, 14.47], [-4.22, -0.77, 14.48], [-3.11, -0.12, 16.26], [-7.45, -3.03, 16.29], [-5.3, 5.31, 16.3], [-9.6, 2.22, 16.32], [-4.25, -0.81, 18.16], [-6.35, 2.28, 18.18], [-6.4, -0.0, 18.19], [-8.46, 2.92, 18.22], [-9.58, 2.26, 20.0], [-3.17, -0.0, 20.01], [-7.42, -3.04, 20.05], [-5.33, 5.3, 20.06], [-6.31, -0.12, 21.85], [-8.55, 3.03, 21.87], [-4.2, -0.76, 21.88], [-6.4, 2.22, 21.9], [-5.4, 5.26, 23.74], [-9.51, 2.31, 23.8], [-3.24, 0.0, 23.79], [-7.32, -3.18, 23.8], [-6.51, 2.14, 25.45], [-6.16, -0.12, 25.36], [-4.33, -3.09, 25.83], [-4.04, -0.82, 25.71], [-4.04, 0.33, 27.66], [-8.37, -2.32, 27.36], [-5.21, 5.01, 27.64], [-5.48, -3.8, 27.68], [-3.84, 0.7, 41.29], [-5.97, -0.84, 41.29], [-5.95, -3.87, 41.09], [-3.82, -2.34, 41.09], [-5.96, -2.34, 38.89], [-8.12, 2.2, 38.89], [-3.84, -0.82, 38.93], [-5.98, 0.68, 38.93], [-3.84, 0.67, 36.58], [-5.97, -0.81, 36.58], [-5.95, -3.87, 36.58], [-3.82, -2.34, 36.58], [-5.97, -2.34, 34.23], [-8.12, 2.22, 34.24], [-3.84, -0.81, 34.26], [-5.98, 0.69, 34.23], [-3.86, 0.71, 31.94], [-5.99, -0.82, 31.83], [-5.96, -3.82, 31.88], [-3.81, -2.37, 32.01], [-6.0, -2.2, 29.35], [-8.1, 2.35, 29.44], [-3.83, -0.83, 29.93], [-6.0, 0.77, 29.52], [-8.11, 0.7, 41.29], [-10.24, -0.84, 41.29], [-1.72, 2.2, 41.09], [-8.09, -2.34, 41.09], [-10.22, -2.34, 38.89], [-8.08, -3.87, 38.89], [-8.1, -0.82, 38.93], [-10.24, 0.68, 38.93], [-8.11, 0.67, 36.58], [-10.23, -0.81, 36.58], [-1.72, 2.2, 36.58], [-8.09, -2.34, 36.58], [-10.21, -2.38, 34.25], [-8.07, -3.85, 34.22], [-8.11, -0.83, 34.22], [-10.24, 0.69, 34.25], [-8.11, 0.72, 31.87], [-10.22, -0.82, 31.91], [-1.72, 2.19, 31.87], [-8.11, -2.35, 31.87], [-10.22, -2.46, 29.55], [-8.08, -3.91, 29.47], [-8.18, -0.78, 29.55], [-10.2, 0.79, 29.64], [-8.07, -5.37, 41.29], [-1.7, -0.84, 41.29], [-5.99, 2.2, 41.09], [-3.86, 3.72, 41.09], [-6.0, 3.73, 38.89], [-3.85, 2.2, 38.89], [-3.87, 5.25, 38.93], [-1.71, 0.68, 38.93], [-8.07, -5.39, 36.58], [-1.7, -0.81, 36.58], [-5.99, 2.2, 36.58], [-3.86, 3.73, 36.58], [-5.98, 3.71, 34.26], [-3.84, 2.22, 34.25], [-3.86, 5.25, 34.23], [-1.69, 0.69, 34.24], [-8.06, -5.37, 31.89], [-1.67, -0.81, 31.9], [-5.97, 2.22, 31.89], [-3.83, 3.72, 31.91], [-5.98, 3.75, 29.56], [-3.87, 2.23, 29.55], [-3.76, 5.26, 29.56], [-1.69, 0.59, 29.5]], "largest_force_eV_per_A": 0.053}, "notes_on_the_results": {"warnings": ["The crystals have begun to react or mix, and the values include that. These atoms have lost at least half of their shortest bonds to their own crystal, and are bonded to the other: 1 Ge of Cu₂GeS₃ (from S to Ti) and 1 S of Cu₂GeS₃ (from Cu to Ti)."]}, "run_times": ["structure search with the learned potential PET-MAD and D3 (168 atoms): 348 s on 16 vCPUs (AMD EPYC).", "r²SCAN+rVV10 potentials and edges of a bulk crystal in our DFT code (12 atoms): 20 s on 16 vCPUs (AMD EPYC).", "HSE06 band edges of a bulk crystal in our DFT code (12 atoms): 51 s on 16 vCPUs (AMD EPYC).", "r²SCAN+rVV10 relaxation of a slab in our DFT code, 3 runs (72 to 168 atoms): 75 to 674 s each on 16 vCPUs (AMD EPYC, Intel Xeon).", "r²SCAN+rVV10 single point of a slab in our DFT code (168 atoms): 425 s on 60 vCPUs (Intel Xeon).", "r²SCAN+rVV10 single point of a slab in our DFT code, 2 runs (72 to 96 atoms): 60 to 93 s each on 16 vCPUs (AMD EPYC, Intel Xeon)."]}